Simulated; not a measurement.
{"formula": "Mg(AsF6)2", "space_group": "P-1", "property": "lattice thermal conductivity", "of": {"temperature_K": 600}, "method": {"name": "the phonons' Boltzmann equation with three-phonon, four-phonon and isotope scattering, and wave-like tunnelling between branches, on forces from r²SCAN+rVV10", "program": "The DFT code, phono3py 4.13 and FourPhonon 1.3, with our own scripts for the force constants", "known_error": "Our test against measurement left out runs that failed such a check."}, "notes": ["The crystal is taken as perfectly ordered, and any mixing of its elements on one kind of site, as in a solid solution, would usually lower the conductivity, and greatly if their masses differ widely.", "An element's sites are numbered in the order in which the structure lists them.", "Wavevectors q are in the reciprocal axes of the conventional cell.", "The remaining notes are on the crystal's structure and ground state.", "The gap of a halide in r²SCAN+rVV10 is typically 25 to 35% too narrow, by our tests."], "caution": "Some of these results are doubtful; see the notes after them.", "structure": {"cell": {"a": 4.818, "b": 5.165, "c": 8.346, "alpha": 74.37, "beta": 89.49, "gamma": 62.41}, "sites": [["Mg", "1a", 0, 0, 0], ["As", "2i", 0.2638, 0.5054, 0.7395], ["F", "2i", 0.0197, 0.2743, 0.427], ["F", "2i", 0.0168, 0.7229, 0.8689], ["F", "2i", 0.0825, 0.2668, 0.8056], ["F", "2i", 0.4407, 0.7292, 0.7091], ["F", "2i", 0.4651, 0.7361, 0.0679], ["F", "2i", 0.4865, 0.7393, 0.3595]], "relaxed_in": "r²SCAN+rVV10", "starting_structure": "a guess, made by putting other elements into another crystal's structure, and relaxing or resizing it with learned potentials"}, "values": {"conductivity_W_per_m_K": null}, "ground_state": {"method": "r²SCAN+rVV10", "program": "dft", "energy_above_hull_meV_per_atom": 0, "magnetic_order": "none"}, "notes_on_the_results": {"notes": ["The conductivity isn't settled, since much of the heat would pass by tunnelling between modes, which this method overestimates in a crystal of weakly bound layers, chains or molecules.", "The solution itself came to 1.10 W/(m K), as a mean over directions. That and the figures below may be far off, and count as no values. The force constants were fitted to the forces in 142 randomly displaced supercells, with Born charges found by perturbation theory with r²SCAN.", "By direction, the solution came to 1.16 W/(m K) along a, 1.37 along b and 0.77 along c, and its principal values are 0.71, 1.16 and 1.44. The lowest lies 3° from the normal to a and b. The lowest isn't settled, since much of it is tunnelling between modes, which this method overestimates across weakly bound layers or chains.", "The heat capacity is 3.27 MJ/(m³ K). In displacements as large as classical thermal motion's, the cubic forces are 21% of the harmonic ones. The strongest bonds set that figure, which says little of a loosely held atom. Over all the modes, most of which carry little heat, the phonons' widths are on average 7.4% of their frequencies, and would be 3.9% without four-phonon scattering. Four-phonon collisions make 30% of the scattering of those that carry the heat.", "Half of the heat is carried by phonons below 47 cm⁻¹, and nine tenths below 301, in a spectrum that reaches 790 and whose widest gap runs from 668 to 729. Half is carried by free paths of over 5.5 nm, in modes that hold 0.81% of the heat capacity. Half is carried by phonons that are faster than 2.1 km/s, and half by those that live longer than 2.4 ps. These medians follow whichever modes still carry the heat, so more scattering can raise them.", "By frequency, in steps of 50 cm⁻¹ from zero, the shares of the heat are 53, 31, 3, 1, 1, 1, 2, 3 and 2%, with 4% above 450. By branch, counted from the lowest at each wavevector, the first 6 carry 22, 29, 29, 3, 2 and 1%, and the other 39 together 15%.", "These are the 8 modes with the largest shares of the heat on this mesh of 495 wavevectors, each with its number of equivalent wavevectors, its frequency, speed and lifetime, and their joint share: branch 3 at q = (0, 1/9, 0), ×2, 38 cm⁻¹, 4.3 km/s, 7.0 ps, 3.4%; branch 3 at q = (1/11, 1/9, 0), ×2, 33 cm⁻¹, 4.1 km/s, 5.8 ps, 2.6%; branch 3 at q = (1/11, 0, 0), ×2, 28 cm⁻¹, 3.9 km/s, 6.4 ps, 2.3%; branch 3 at q = (0, 1/9, 1/5), ×2, 42 cm⁻¹, 4.2 km/s, 3.9 ps, 1.9%; branch 2 at q = (1/11, 0, 0), ×2, 16 cm⁻¹, 2.3 km/s, 13 ps, 1.6%; branch 2 at q = (0, 1/9, 0), ×2, 22 cm⁻¹, 2.6 km/s, 7.8 ps, 1.3%; branch 1 at q = (1/11, 1/9, 0), ×2, 16 cm⁻¹, 2.2 km/s, 11 ps, 1.3%; branch 2 at q = (1/11, 1/9, 0), ×2, 20 cm⁻¹, 2.6 km/s, 7.2 ps, 1.3%. The modes nearest Γ also stand for the longer waves that the mesh misses, so their shares, and those of the lowest frequencies, depend on the mesh. The four-phonon rates are sampled at random, so the lifetime and share of a mode that is scattered mostly that way can be far off.", "It would be 43% higher without four-phonon scattering, the same with one isotope of each element, and the same by relaxation times, which treat every collision as resisting the flow. Tunnelling between modes gives 41% of it, or 0.45 W/(m K), which is left out of the shares of the heat above. Our own correction for the longest sound waves, which phono3py's mesh samples poorly, gives 8% of the conductivity. In grains of 100 nm, whose walls scatter every phonon, it is 1.05 W/(m K), or 95% as much. That includes 0.45 W/(m K) of tunnelling, which was calculated again with the walls' scattering added to the modes' widths. Of the heat in those grains, tunnelling aside, half is carried below 50 cm⁻¹ and nine tenths below 321, and the lowest three branches carry 78%. Tunnelling isn't calculated again for the mean values without four-phonon scattering and with one isotope of each element, but is held at 0.45 W/(m K).", "By the fitted force constants, the lowest optical mode at Γ is 84 cm⁻¹, with 66% of its kinetic energy on F (19% on F4 and 19% on F1) and 34% on As; and the lowest mode of the waves that double the cell, at q = (0, 0, 1/2), is 29 cm⁻¹, with 56% of its kinetic energy on F (11% on F5 and 11% on F2) and 37% on As. Under 40 cm⁻¹ the fit can be off by tens of cm⁻¹, and can hide a weak instability. A mode can be low because its atoms are heavy, so these shares needn't show which atom is held most loosely.", "At 600 K its phonons are strongly damped. Heat then also shifts their frequencies, which is left out, and can change the value by a third or more.", "A separate calculation of its harmonic spectrum, by frozen waves, found no imaginary mode at its own wavevectors."]}, "run_times": {"this_property": ["Drawing of randomly displaced supercells: 3 s on 4 vCPUs (AMD EPYC).", "r²SCAN+rVV10 single point, 134 runs: from 6 s (45 atoms, 2×2×2 k-mesh) to 13 s (75 atoms, 2×2×2 k-mesh) on 16 vCPUs (AMD EPYC), summing to 19 min.", "r²SCAN+rVV10 single point, 12 runs (45 atoms, 6 k-points): 13 to 16 s each on 4 vCPUs (AMD EPYC), summing to 2.9 min.", "r²SCAN DFPT permittivity and Born charges with their ground state (15 atoms, 60 k-points, further k-points of its own for the field's response): 15 s on 16 vCPUs (AMD EPYC).", "phono3py and FourPhonon, phonon Boltzmann transport with three-phonon scattering and randomly sampled four-phonon processes, after a fit of force constants to given forces (15 atoms, 495 three-phonon q-points): 10 min on 16 vCPUs (AMD EPYC).", "Together these used 8.1 vCPU-hours."]}}